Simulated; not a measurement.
{"subject": "a clean grain boundary", "material": "ZrN (rock salt)", "boundary": "Σ3 (111)[1-10] symmetric tilt boundary", "method": "Plane-wave PAW DFT in our DFT code, at 0 K, without vibrations or spin–orbit coupling. The cell is a periodic bicrystal of 20 atoms, with two equivalent boundaries about 13 Å apart. r²SCAN relaxed its atoms (to 0.01 eV/Å, from a shaken start in place of the program's test for saddles) and its third vector, with the other two held at r²SCAN's bulk lattice. The boundary's energy is the bicrystal's excess over the perfect crystal, on the same k-points in the plane. The work of separation is the energy to part one boundary into two faces in 4 times its repeat, so it has no plastic work and no larger reconstruction. The faces are as the cut leaves them, and may keep part of the boundary. They may also be rough, or rebuild within that repeat as they relax. r²SCAN relaxed the faces on a coarser mesh, and their energy is on one as fine as the bicrystal's. Wherever its k-points in the plane aren't the bicrystal's, the work counts from a further single point of the bicrystal on them. The values in PBEsol and RPBE are single points on r²SCAN's structures, scaled evenly to each method's own bulk volume. The bicrystal's mesh has 338 k-points, a Gaussian smearing of 0.15 eV is extrapolated to none, and the smooth cutoff's middle is 510 eV in r²SCAN, 480 eV in PBEsol and 480 eV in RPBE. The search for lower electronic states was on for these energies.", "search": "Potentials only proposed the structures. 1,482 trials, many with annealing, varied the grains' slide and the boundary's number of atoms, in repeats of up to 6 coincidence cells, at the crystal's own composition. Most ran on the learned potential NEP89, and the learned potential PET-MAD ranked the best. The first two searches, which were independent, ended on the same energy. No other form came close on the potential, and r²SCAN relaxed this one. The cut is the weaker in r²SCAN of the two weakest that the potential found in 292 trials, in the boundary's own repeat and a larger one. It tried flat and wavy cuts, and others from annealing which side each atom goes to, on a fitted count of broken bonds.", "lab_check": "Our energies of conducting compounds' boundaries have no lab check, as we found no usable measurement.", "our_tests": "These are of samples from all our crystals. Of 62 boundaries searched again, about three times as long and from other seeds, 4 fell by 3 to 5% in energy and no other by over 1%. In 30, grains 1.7 times as thick changed the energy by 1.3% on average (at most 6.5%), and the excess volume by 0.03 Å (10% of its mean). Relaxing 13 again, with no symmetry and the program's own tolerances and test for saddles, left 12 within 0.5%, while one grain of the other transformed. On six, VASP's r²SCAN was within 3% of our DFT code's in the work of separation, and in the energy within 4%, or 0.003 J/m² for a twin of 0.02.", "doubts": ["Its work of separation is an upper bound, as a larger repeat or a further search may find a weaker cut.", "Some of these results are doubtful; see the notes after them."], "geometry": {"relation": "The upper grain is the lower one turned by 180° about the boundary's normal.", "disorientation_deg": 60, "lower_grain's_directions": {"x": "[1-10]", "y": "[11-2]"}, "r²SCAN_lattice_constants_A": [4.586, 4.586, 4.586], "in_series": ["symmetric tilt about [1-10], at 109.5° (the tilt angle, which is 0° on (001))", "symmetric tilt about [11-2], at 180° (the tilt angle, which is 0° on (1-10))", "twist on (111), at 60° (the twist angle)", "the misorientation of the (111) twin, on other planes through [1-10], at 0° (the plane's inclination to (111))"]}, "boundary_energy_J_m2": {"r²SCAN": 0.054, "PBEsol": 0.129, "RPBE": 0.104}, "work_of_separation_J_m2": {"r²SCAN": 5.14, "PBEsol": 5.56, "RPBE": 4.2}, "agreement": "The methods agree on the sign of the boundary's energy, and span 139% of r²SCAN's value. The methods agree on the sign of the work of separation, and span 26% of r²SCAN's value.", "r²SCAN_plain_faces": {"about": "r²SCAN relaxed the perfect crystal's slab, 14 Å thick or more and in its smallest repeat, at the flat cut on this plane that the potential found weakest. Where the grains' planes differ, it's the mean of their two slabs. The work to those faces is the work of that cleaving less the boundary's energy.", "work_of_cleaving_the_perfect_crystal_J_m2": 5.63, "work_of_separation_to_those_faces_J_m2": 5.57}, "r²SCAN_form": {"about": "A bond joins unlike atoms within 2.87 Å, so any between like atoms go uncounted. An atom is disturbed if its nearest shells, of twelve or more atoms, lie, as a root mean square, over a tenth of the shortest bond from their places in either grain. A hole's radius is the distance from its middle to the nearest nucleus. Counts are for one boundary.", "excess_volume_A3_per_A2": 0.08, "repeat_in_coincidence_cells": 1, "repeat's_area_A2": 9.1, "the_boundary's_plane_is": "a mirror", "disturbed_atoms_per_nm2": 32.9, "net_bonds_missing_per_nm2": 0.0, "bonds_cut_in_separation_per_nm2": 32.9, "shortest_distances_A": {"bicrystal": {"N–N": 2.81, "N–Zr": 2.27, "Zr–Zr": 3.21}, "bulk": {"N–N": 3.24, "N–Zr": 2.29, "Zr–Zr": 3.24}}, "roomiest_hole's_radius_A": {"bicrystal": 1.99, "bulk": 1.99}}, "r²SCAN_sites": {"about": "The 2 most disturbed of the boundary's unlike sites, and then the bulk's.", "columns": ["element", "height_over_the_boundary_A", "in_each_repeat", "bonds", "shortest_bond_A", "mean_bond_A", "voronoi_volume_A3", "bader_charge_e"], "rows": [["Zr", 0.0, 1, 6, 2.34, 2.34, 13.1, 1.74], ["N", 1.4, 2, 6, 2.27, 2.3, 12.0, -1.92], ["Zr", "bulk", null, 6, 2.29, 2.29, 12.1, 1.98], ["N", "bulk", null, 6, 2.29, 2.29, 12.1, -1.98]]}, "r²SCAN_structure": {"about": "The relaxed bicrystal, in Cartesian Å. One boundary lies at z = 13.32, and the other at about 0.", "cell": [[3.243, 0.0, 0.0], [1.621, 2.808, 0.0], [0.0, 0.0, 26.631]], "atoms": ["Zr 4.05 2.34 0.00", "N 0.81 0.47 1.40", "Zr 2.43 1.40 2.68", "N 4.05 2.34 3.99", "Zr 0.81 0.47 5.35", "N 2.43 1.40 6.66", "Zr 4.05 2.34 7.96", "N 0.81 0.47 9.33", "Zr 2.43 1.40 10.64", "N 4.05 2.34 11.91", "Zr 0.81 0.47 13.32", "N 4.05 2.34 14.72", "Zr 2.43 1.40 16.00", "N 0.81 0.47 17.30", "Zr 4.05 2.34 18.67", "N 2.43 1.40 19.97", "Zr 0.81 0.47 21.28", "N 4.05 2.34 22.64", "Zr 2.43 1.40 23.95", "N 0.81 0.47 25.23"]}, "notes_on_the_results": {"doubts": ["On average its cut runs about 3 Å to one side of the boundary's plane, so one face may keep most or all of the boundary.", "So small an energy is sensitive to the k-points. ", "In r²SCAN, PBEsol and RPBE the cleaved cell is spin-polarised."]}, "run_times": ["search for the boundary's low forms, on the learned potential NEP89 (in LAMMPS) and the learned potential PET-MAD, 2 runs: 261 to 290 s each on 16 vCPUs (AMD EPYC).", "r²SCAN relaxation of the bulk, in our DFT code (2 atoms): 17 s on 16 vCPUs (AMD EPYC).", "r²SCAN relaxation of one form of the boundary, with single points of it and of the perfect crystal, in our DFT code (20 atoms): 102 s on 8 vCPUs (AMD EPYC).", "r²SCAN single points of the bicrystal and the perfect crystal, in our DFT code (10 atoms): 497 s on 8 vCPUs (Intel Xeon).", "search for the weakest cut, on the learned potential PET-MAD, 2 runs (20 to 80 atoms): 40 to 47 s each on 16 vCPUs (AMD EPYC, Intel Xeon).", "r²SCAN relaxation and single point of the cleaved cell, in our DFT code, 3 runs (12 to 20 atoms): 276 to 624 s each on 8 vCPUs (Intel Xeon).", "search for the weakest cut, by annealing on broken bonds and then on the learned potential PET-MAD, 2 runs (20 to 80 atoms): 36 to 122 s each on 16 vCPUs (AMD EPYC, Intel Xeon).", "r²SCAN relaxation and single point of the cleaved cell, in our DFT code, 2 runs (80 atoms): 209 s each on one H100.", "r²SCAN single point of the bicrystal, on the k-points of its wider cleaved cell, in our DFT code (20 atoms): 106 s on 8 vCPUs (Intel Xeon).", "PBEsol relaxation of the bulk, in our DFT code (2 atoms): 16 s on 16 vCPUs (AMD EPYC).", "PBEsol single points of the bicrystal and the perfect crystal, in our DFT code (10 atoms): 426 s on 8 vCPUs (Intel Xeon).", "PBEsol single point of the cleaved cell, in our DFT code (80 atoms): 28 s on one H100.", "PBEsol single point of the bicrystal, on the k-points of its wider cleaved cell, in our DFT code (20 atoms): 26 s on 8 vCPUs (AMD EPYC).", "RPBE relaxation of the bulk, in our DFT code (2 atoms): 15 s on 16 vCPUs (AMD EPYC).", "RPBE single points of the bicrystal and the perfect crystal, in our DFT code (10 atoms): 281 s on 8 vCPUs (Intel Xeon).", "RPBE single point of the cleaved cell, in our DFT code (80 atoms): 42 s on one H100.", "RPBE single point of the bicrystal, on the k-points of its wider cleaved cell, in our DFT code (20 atoms): 29 s on 8 vCPUs (AMD EPYC).", "search for the perfect crystal's weakest flat cut, on the learned potential PET-MAD (12 atoms): 22 s on 8 vCPUs (AMD EPYC)."]}